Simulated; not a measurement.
{"series": "Local modes of Al_Si–O_i(-1) across hosts", "what_changes": "the host", "about": "These values are gathered from the members' own records, and the series may have further members that aren't given here. A pair of members is compared in the methods that have both. The methods disagree on it if two put it in opposite orders, each by more than any stated margin, and it's otherwise too close to tell if one is within that margin. Signs are counted likewise. A percentage is null where the mean size is within the margin. Agreement between methods doesn't show that they're right.", "quantities": [{"quantity": "the harmonic wavenumber of the highest local vibrational mode of the defect's light atoms and their neighbours, in cm⁻¹", "methods_and_checks": ["Plane-wave PAW DFT in VASP, by finite displacements, in cells of 64 to 224 sites. Each method relaxes the defect itself, on one fixed lattice. A mode counts as local only outside the host's phonon bands, so a defect with none may still vibrate faster than one whose mode lies in a gap between them. Another method's value is for the mode that is highest in r²SCAN, though it may not be that method's own highest. It's r²SCAN's value times their ratio, which may be from a smaller cell or fewer k-points. A small v is a vacancy. For modes of heavier atoms, r²SCAN passed a check against 45 measured lines in semiconductors, with none in an oxide. It found no mode for one. Its harmonic values of the rest were 2.0% off on average and 9% at worst, and its changes between defects in one host were 8% off, with the right sign in 269 of the 270 that were over 3%. HSE06 was about 2% off, and PBEsol and RPBE 3 to 4% too low."], "members": [{"member": "4H-SiC", "note": "In r²SCAN it lies 31% above the host's phonon bands. The light atom with the largest share is O (65%), which is nearest to C at 1.42 Å and Si at 1.60 Å.", "r²SCAN": 1250.0, "HSE06": 1297.0, "PBEsol": 1228.0, "RPBE": 1217.0}, {"member": "silicon", "note": "In r²SCAN it lies 119% above the host's phonon bands. The light atom with the largest share is O (78%), which is nearest to Si at 1.59 Å and Al at 1.69 Å.", "r²SCAN": 1136.0, "HSE06": 1143.0, "PBEsol": 1054.0, "RPBE": 1063.0}], "agreement": {"margin": 10.0, "all methods": {"on_each_member's_sign": {"agree": 2, "disagree": 0}, "on_each_pair's_order": {"agree": 1, "disagree": 0}}, "HSE06 against r²SCAN": {"on_each_member's_sign": {"agree": 2, "disagree": 0}, "on_each_pair's_order": {"agree": 1, "disagree": 0}, "mean_difference": 27.0, "mean_absolute_difference_as_percent_of_the_mean_size": 2.3, "mean_absolute_difference_in_changes_between_members_as_percent_of_their_mean_size": 35.1}, "PBEsol against r²SCAN": {"on_each_member's_sign": {"agree": 2, "disagree": 0}, "on_each_pair's_order": {"agree": 1, "disagree": 0}, "mean_difference": -52.0, "mean_absolute_difference_as_percent_of_the_mean_size": 4.4, "mean_absolute_difference_in_changes_between_members_as_percent_of_their_mean_size": 52.6}, "RPBE against r²SCAN": {"on_each_member's_sign": {"agree": 2, "disagree": 0}, "on_each_pair's_order": {"agree": 1, "disagree": 0}, "mean_difference": -53.0, "mean_absolute_difference_as_percent_of_the_mean_size": 4.4, "mean_absolute_difference_in_changes_between_members_as_percent_of_their_mean_size": 35.1}}}]}